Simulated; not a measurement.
{"material": "P-3m1 La₂O₃(0001) on R-3m YOF(0001)", "family": "junctions of semiconductors and insulators", "design": {"substrate": "YOF", "film": "La2O3", "fit": 1}, "method": "One abrupt interface between two stoichiometric slabs in vacuum, at 0 K, with the film strained to the substrate. Indices are on the axes of each space group's standard setting. Each crystal was relaxed beforehand in r²SCAN+rVV10 in VASP. The learned potential PET-MAD ranked its faces and endings, and with D3 chose the arrangement, and but for magnetic metals and some other magnets set the film's thinning and inner displacements and each slab's far face, which DFT holds as they are. r²SCAN+rVV10 in our DFT code (PAW, 480 eV, dipole correction) relaxed up to 6 Å on each side of the interface, and the same atoms of each slab alone, for up to three pairs of endings. The values are those of the pair with the highest work of separation less the cost of its two cuts, which is the potential's less what the bare slabs gain in DFT. Band edges are those of the unstrained bulk crystals in HSE06, plus any spin–orbit shift from r²SCAN in VASP, lined up by the atoms' potentials in each slab's middle, and followed to the interface along any field there.", "check_against_measurements": {"summary": "The valence offsets were compared with published measurements on 103 pairs, whatever face was measured, and the conduction offsets on 40, many of them derived from measured gaps. They were 0.91 and 0.93 eV off (root mean square). Half of the valence offsets were within 0.38 eV, but 19 missed by over 1 eV, and the worst by 3.9 eV. Sorted afterwards, those with a face that is said to be made neutral by a partly filled plane, or with a warning of a field, did no better than predicting no change, and those with a gap of over 6 eV were about 1.2 eV off. The work and the dipole are unchecked. About a fifth of the library was added after this comparison: most of its magnets, ordered alloys and semimetals, every crystal of over 24 atoms, and those with Pr, Nd or a noble gas.", "properties": {"valence offset": {"bar": "missed, with a mean error in a change of 0.92 eV, against a bar of 0.35 and 1.76 for predicting no change", "least_change_taken_as_resolved": "0.95 eV"}, "conduction offset": {"bar": "missed, with a mean error in a change of 0.70 eV, against a bar of 0.35 and 1.42 for predicting no change", "least_change_taken_as_resolved": "0.95 eV"}}}, "known_limit": "Our DFT code often warns that a k-mesh, which is shifted off Γ, lacks the crystal's symmetry. For 107 bulk crystals with that warning, the HSE06 gaps were within 0.1 eV of VASP's. Its effect on the slabs is untested.", "warnings": ["Nothing tests how far the two crystals would react in time, or whether this interface could be grown. Other faces, endings or oxygen contents can give very different values."], "substrate": {"formula": "YOF", "space_group": "R-3m", "lattice_lengths_A": [3.786, 3.786, 18.832], "face": "(0001)", "cells_in_the_ending": 1, "outer_planes_before_relaxing": "F, Y at 1.0 Å, O at 1.6 Å", "on_the_relaxed_bare_face": "each element's outermost atom lies at a depth of 0.0 Å for F, 1.1 Å for Y and 1.6 Å for O", "hse06_gap_eV": 6.66, "r2scan_rvv10_gap_without_spin_orbit_coupling_eV": 5.47, "spin_orbit_coupling_included": true, "bare_ionisation_energy_eV": 7.53, "bare_electron_affinity_eV": 0.87}, "film": {"formula": "La2O3", "space_group": "P-3m1", "lattice_lengths_A": [3.924, 3.924, 6.077], "face": "(0001)", "cells_in_the_ending": 1, "outer_planes_before_relaxing": "O, La at 0.7 Å, O at 2.1 Å", "on_the_relaxed_bare_face": "each element's outermost atom lies at a depth of 0.0 Å for O and 0.7 Å for La", "note": "The lattice lengths are the unstrained crystal's, and the bare levels the strained film's.", "hse06_gap_eV": 5.27, "r2scan_rvv10_gap_without_spin_orbit_coupling_eV": 4.18, "spin_orbit_coupling_included": true, "bare_ionisation_energy_eV": 6.78, "bare_electron_affinity_eV": 1.51}, "fit": "1 cell of La₂O₃(0001) on 1 of YOF(0001), with [2-1-10] along [1-210], in 12.4 Å² and 33 atoms; the film is strained by −3.5% and −3.5% in the plane and +4.4% along its normal", "values": {"valence_offset_eV": -0.31, "conduction_offset_eV": -1.7, "work_of_separation_J_per_m2": 1.32, "shortest_distance_across_A": 2.43, "interface_dipole_eV": -1.06, "alignment": "staggered (type II), with the lower conduction edge in La₂O₃ and the higher valence edge in YOF"}, "standard_errors": {}, "definitions": {"valence_offset_eV": "The film's valence edge less the substrate's.", "conduction_offset_eV": "The film's conduction edge less the substrate's.", "work_of_separation_J_per_m2": "The energy to part the interface into two relaxed slabs, with the film still strained.", "shortest_distance_across_A": "The shortest distance between an atom of the substrate and one of the film.", "interface_dipole_eV": "How far joining raises the film's levels against the substrate's, from where a common vacuum level puts them."}, "search": ["the learned potential PET-MAD, with D3's dispersion, relaxed 32 placings, and has a work of separation of 1.44 J/m² for this one", "YOF ends, before relaxing and in one cell of its face, in F, Y at 1.0 Å, O at 1.6 Å", "La₂O₃ ends, before relaxing and in one cell of its face, in O, La at 0.7 Å, O at 2.1 Å"], "other_endings": [], "bonding": "shortest distance across 2.43 Å (La–F, the film's atom first); contacts within 1.17 times their covalent radii and 0.7 Å of both atoms' shortest: La–F 8.1 per nm² at 2.43 Å, O–Y 8.1 per nm² at 2.62 Å", "structure": {"cell_A": [[3.786, 0.0, 0.0], [-1.893, 3.279, 0.0], [0.0, 0.0, 50.4]], "symbols": "F Y O O Y F F Y O O Y F F Y O O Y F O La O La O O La O La O O La O La O", "substrate_atoms": 18, "positions_from_the_learned_potential_A": [[1.9, 1.1, 6.98], [0.0, 2.19, 8.04], [0.0, 0.0, 8.62], [0.0, 2.19, 10.3], [3.79, 0.0, 10.86], [1.89, 1.09, 11.92], [1.89, 3.28, 13.28], [1.89, 1.09, 14.32], [0.0, 2.19, 14.88], [1.89, 1.09, 16.6], [0.0, 2.19, 17.15], [0.0, 0.0, 18.2], [0.0, 2.19, 19.59], [-0.0, 0.0, 20.63], [1.89, 1.09, 21.19], [0.0, 0.0, 22.9], [1.9, 1.09, 23.45], [0.0, 2.19, 24.43], [-0.0, 2.19, 43.42], [1.89, 1.1, 42.7], [0.0, 0.01, 41.11], [-0.0, 2.19, 39.55], [1.89, 1.1, 38.82], [-0.0, 2.19, 37.05], [1.89, 1.1, 36.34], [-0.0, 0.0, 34.77], [-0.0, 2.19, 33.21], [1.89, 1.1, 32.49], [-0.0, 2.19, 30.73], [1.89, 1.09, 29.99], [0.0, 0.01, 28.44], [-0.0, 2.19, 26.85], [1.89, 1.1, 26.08]], "relaxed_positions_A": [[1.9, 1.1, 6.98], [0.0, 2.19, 8.04], [0.0, 0.0, 8.62], [0.0, 2.19, 10.3], [3.79, 0.0, 10.86], [1.89, 1.09, 11.92], [1.89, 3.28, 13.28], [1.89, 1.09, 14.32], [0.0, 2.19, 14.88], [1.89, 1.09, 16.6], [0.0, 2.19, 17.15], [0.0, 0.0, 18.2], [-0.0, 2.19, 19.57], [-0.0, 0.0, 20.62], [1.89, 1.09, 21.17], [0.0, 0.0, 22.88], [1.89, 1.09, 23.44], [0.0, 2.19, 24.4], [-0.0, 2.19, 43.41], [1.89, 1.09, 42.69], [0.0, 0.01, 41.11], [-0.0, 2.19, 39.55], [1.89, 1.1, 38.81], [-0.0, 2.19, 37.05], [1.89, 1.1, 36.33], [0.0, 0.0, 34.76], [-0.0, 2.19, 33.2], [1.89, 1.1, 32.48], [-0.0, 2.19, 30.7], [1.89, 1.09, 29.97], [0.0, 0.0, 28.4], [-0.0, 2.19, 26.84], [1.89, 1.09, 26.06]], "largest_force_eV_per_A": 0.053}, "notes_on_the_results": {"warnings": ["In the slab of La₂O₃, the elements' potentials have shifted from the bulk's by amounts that differ by 0.35 eV, and their mean places its edges."]}, "run_times": ["structure search with the learned potential PET-MAD and D3 (33 atoms): 111 s on 16 vCPUs (Intel Xeon).", "r²SCAN+rVV10 potentials and edges of a bulk crystal in our DFT code, 2 runs (5 to 6 atoms): 6 to 11 s each on 16 vCPUs (AMD EPYC).", "HSE06 band edges of a bulk crystal in our DFT code, 2 runs (5 to 6 atoms): 7 to 9 s each on 16 vCPUs (AMD EPYC).", "r²SCAN+rVV10 relaxation of a slab in our DFT code, 3 runs (15 to 33 atoms): 21 to 103 s each on 16 vCPUs (AMD EPYC, Intel Xeon).", "r²SCAN+rVV10 single point of a slab in our DFT code, 3 runs (15 to 33 atoms): 9 to 27 s each on 16 vCPUs (AMD EPYC)."]}